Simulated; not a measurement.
{"formula": "W3NiP4", "space_group": "Pm", "property": "Bader charges", "method": {"name": "r²SCAN, with Bader's analysis of the density", "program": "our DFT code", "known_error": "In our tests on over 100 crystals, our DFT code's and VASP's mean charges of an element differed by 0.01 e in the median, and by about 0.3 e at most, in perchlorates, where our DFT code's match a calculation with all the electrons."}, "notes": ["Sites are numbered by element in the order of the structure's list, and are given only where an element's atoms differ by 0.05 e or more.", "A Bader charge is not an oxidation state: in a salt it's usually smaller, and in an alloy it also counts how the atoms share the space.", "Our own script averages the atoms' charges, and gives any maximum of the density on a bond between two like atoms of a non-metal or metalloid to those atoms.", "Electrons between the atoms, as in an electride, count as an atom's unless the density has a maximum there.", "The values leave out spin–orbit coupling."], "structure": {"cell": {"a": 5.66, "b": 3.24, "c": 6.141, "beta": 90.09}, "sites": [["W", "1a", 0, 0, 0], ["W", "1a", 0.4924, 0, 0.8955], ["W", "1b", 0.0172, 0.5, 0.3818], ["Ni", "1b", 0.5181, 0.5, 0.494], ["P", "1a", 0.3227, 0, 0.2751], ["P", "1a", 0.7979, 0, 0.6227], ["P", "1b", 0.1955, 0.5, 0.7509], ["P", "1b", 0.6959, 0.5, 0.1248]], "relaxed_in": "r²SCAN", "starting_structure": "a guess, made by putting other elements into another crystal's structure, and relaxing or resizing it with learned potentials"}, "values": {"mean_charges_e": {"W": 0.95, "Ni": 0.26, "P": -0.78}, "charges_of_unlike_sites_e": {"P1": -0.71, "P2": -0.73, "P3": -0.85, "P4": -0.82}, "mean_basin_volumes_Å3": {"W": 13.6, "Ni": 10.4, "P": 15.3}}, "ground_state": {"method": "r²SCAN", "program": "our DFT code", "energy_above_hull_meV_per_atom": 103, "magnetic_order": "none"}, "run_times": {"this_property": ["Our DFT code, r²SCAN single point with Bader charges (8 atoms, 792 k-points): 20 s on 16 vCPUs (AMD EPYC)."]}}